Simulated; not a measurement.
{"material": "Ia-3 Lu₂O₃(100) on Fm-3m CaO(100)", "family": "junctions of semiconductors and insulators", "design": {"substrate": "CaO", "film": "Lu2O3", "fit": 1}, "method": "One abrupt interface between two stoichiometric slabs in vacuum, at 0 K, with the film strained to the substrate. Indices are on the axes of each space group's standard setting. Each crystal was relaxed beforehand in r²SCAN+rVV10 in VASP. The learned potential PET-MAD ranked its faces and endings, and with D3 chose the arrangement, and but for magnetic metals and some other magnets set the film's thinning and inner displacements and each slab's far face, which DFT holds as they are. r²SCAN+rVV10 in our DFT code (PAW, 480 eV, dipole correction) relaxed up to 6 Å on each side of the interface, and the same atoms of each slab alone, for up to three pairs of endings. The values are those of the pair with the highest work of separation less the cost of its two cuts, which is the potential's less what the bare slabs gain in DFT. Band edges are those of the unstrained bulk crystals in HSE06, plus any spin–orbit shift from r²SCAN in VASP, lined up by the atoms' potentials in each slab's middle, and followed to the interface along any field there.", "check_against_measurements": {"summary": "The valence offsets were compared with published measurements on 103 pairs, whatever face was measured, and the conduction offsets on 40, many of them derived from measured gaps. They were 0.91 and 0.93 eV off (root mean square). Half of the valence offsets were within 0.38 eV, but 19 missed by over 1 eV, and the worst by 3.9 eV. Sorted afterwards, those with a face that is said to be made neutral by a partly filled plane, or with a warning of a field, did no better than predicting no change, and those with a gap of over 6 eV were about 1.2 eV off. The work and the dipole are unchecked. About a fifth of the library was added after this comparison: most of its magnets, ordered alloys and semimetals, every crystal of over 24 atoms, and those with Pr, Nd or a noble gas.", "properties": {"valence offset": {"bar": "missed, with a mean error in a change of 0.92 eV, against a bar of 0.35 and 1.76 for predicting no change", "least_change_taken_as_resolved": "0.95 eV"}, "conduction offset": {"bar": "missed, with a mean error in a change of 0.70 eV, against a bar of 0.35 and 1.42 for predicting no change", "least_change_taken_as_resolved": "0.95 eV"}}}, "warnings": ["The 4f electrons of Lu are held in the core, as for a trivalent atom, by pslibrary's PAW files with an added f projector that was set by agreement with VASP.", "Only those faces of Lu₂O₃ that have small cells were tried, so it may have one of lower energy.", "Nothing tests how far the two crystals would react in time, or whether this interface could be grown. Other faces, endings or oxygen contents can give very different values."], "caution": "Some of these results are doubtful; see the notes after them.", "substrate": {"formula": "CaO", "space_group": "Fm-3m", "face": "(100)", "cells_in_the_ending": 1, "outer_planes_before_relaxing": "CaO, CaO at 2.4 Å", "on_the_relaxed_bare_face": "each element's outermost atom lies at a depth of 0.0 Å for Ca and 0.0 Å for O", "hse06_gap_eV": 5.31, "r2scan_rvv10_gap_without_spin_orbit_coupling_eV": 4.16, "spin_orbit_coupling_included": false, "bare_ionisation_energy_eV": 5.2, "bare_electron_affinity_eV": -0.12}, "film": {"formula": "Lu2O3", "space_group": "Ia-3", "face": "(100)", "cells_in_the_ending": 1, "outer_planes_before_relaxing": "O, Lu₂ at 1.2 Å, Lu₂ at 1.6 Å, O₇ at 2.4 Å (the cut goes through a plane of O₈, and leaves it partly filled, with O)", "on_the_relaxed_bare_face": "each element's outermost atom lies at a depth of 0.0 Å for O and 1.2 Å for Lu", "note": "The lattice lengths are the unstrained crystal's, and the bare levels the strained film's.", "hse06_gap_eV": 5.72, "r2scan_rvv10_gap_without_spin_orbit_coupling_eV": 4.64, "spin_orbit_coupling_included": true, "bare_ionisation_energy_eV": 5.75, "bare_electron_affinity_eV": 0.03}, "fit": "1 cell of Lu₂O₃(100) on 9 of CaO(100), with [010] along [011], in 103.4 Å² and 304 atoms; the film is strained by −0.7% and −0.7% in the plane and +0.8% along its normal", "values": {"valence_offset_eV": -0.26, "conduction_offset_eV": 0.14, "work_of_separation_J_per_m2": 1.19, "shortest_distance_across_A": 2.07, "interface_dipole_eV": 0.29, "alignment": "between types I and II, as the two conduction edges are nearly level"}, "standard_errors": {}, "definitions": {"valence_offset_eV": "The film's valence edge less the substrate's.", "conduction_offset_eV": "The film's conduction edge less the substrate's.", "work_of_separation_J_per_m2": "The energy to part the interface into two relaxed slabs, with the film still strained.", "shortest_distance_across_A": "The shortest distance between an atom of the substrate and one of the film.", "interface_dipole_eV": "How far joining raises the film's levels against the substrate's, from where a common vacuum level puts them."}, "search": ["the learned potential PET-MAD, with D3's dispersion, relaxed 32 placings of 2 pairs of endings, and has a work of separation of 1.20 J/m² for this one", "CaO ends, before relaxing and in one cell of its face, in CaO, CaO at 2.4 Å", "Lu₂O₃ ends, before relaxing and in one cell of its face, in O, Lu₂ at 1.2 Å, Lu₂ at 1.6 Å, O₇ at 2.4 Å (the cut goes through a plane of O₈, and leaves it partly filled, with O)"], "other_endings": ["in the same DFT with Lu₂O₃ ending in O₂, Lu₂ at 1.2 Å, Lu₂ at 1.6 Å, O₆ at 2.4 Å (the cut goes through a plane of O₈, and leaves it partly filled, with O₂), which ranks 0.43 J/m² behind: valence offset −0.48 eV, conduction offset −0.08 eV, dipole +2.13 eV and work of separation 0.70 J/m², with a bare ionisation energy of 7.81 eV for Lu₂O₃ and O–Ca nearest across (its joined cell's furthest atom, of O, moved 0.81 Å; less sure, for states deep in a bare slab's gap)"], "bonding": "shortest distance across 2.07 Å (Lu–O, the film's atom first); contacts within 1.17 times their covalent radii and 0.7 Å of both atoms' shortest: Lu–O 6.8 per nm² at 2.07–2.68 Å, O–Ca 6.8 per nm² at 2.20–2.83 Å", "structure": {"cell_A": [[10.168, 0.0, 0.0], [0.0, 10.168, 0.0], [0.0, 0.0, 53.76]], "symbols": "Ca O Ca O Ca O Ca O Ca O Ca O Ca O Ca O Ca O Ca O Ca O Ca O Ca O Ca O Ca O Ca O Ca O Ca O Ca O Ca O Ca O Ca O Ca O Ca O Ca O Ca O Ca O Ca O Ca O Ca O Ca O Ca O Ca O Ca O Ca O Ca O Ca O Ca O Ca O Ca O Ca O Ca O Ca O Ca O Ca O Ca O Ca O Ca O Ca O Ca O Ca O Ca O Ca O Ca O Ca O Ca O Ca O Ca O Ca O Ca O Ca O Ca O Ca O Ca O Ca O Ca O Ca O Ca O Ca O Ca O Ca O Ca O O Lu Lu Lu Lu O O O O O O O O O O O Lu Lu Lu Lu Lu Lu Lu Lu O O O O O O O O O O O O Lu Lu Lu Lu Lu Lu Lu Lu O O O O O O O O O O O O Lu Lu Lu Lu Lu Lu Lu Lu O O O O O O O O O O O O Lu Lu Lu Lu Lu Lu Lu Lu O O O O O O O O O O O O Lu Lu Lu Lu Lu Lu Lu Lu O O O O O O O O O O O O Lu Lu Lu Lu Lu Lu Lu Lu O O O O O O O O O O O O Lu Lu Lu Lu Lu Lu Lu Lu O O O O O O O O O O O Lu Lu Lu Lu O", "substrate_atoms": 144, "positions_from_the_learned_potential_A": [[1.7, 1.69, 6.64], [10.17, 10.16, 6.67], [0.0, 10.17, 9.01], [1.69, 1.69, 9.02], [1.69, 1.69, 11.4], [0.0, -0.0, 11.4], [0.0, -0.0, 13.79], [1.69, 1.69, 13.79], [1.69, 1.69, 16.19], [0.0, -0.0, 16.19], [0.0, -0.0, 18.59], [1.69, 1.69, 18.59], [1.62, 1.74, 20.91], [0.0, 10.15, 20.99], [9.71, 9.86, 23.22], [9.81, 10.14, 25.36], [1.7, 5.08, 6.64], [10.17, 3.39, 6.67], [0.0, 3.39, 9.01], [1.69, 5.08, 9.02], [1.69, 5.08, 11.4], [0.0, 3.39, 11.4], [0.0, 3.39, 13.79], [1.69, 5.08, 13.79], [1.69, 5.08, 16.19], [0.0, 3.39, 16.19], [0.0, 3.39, 18.59], [1.69, 5.08, 18.59], [1.69, 5.08, 20.95], [0.04, 3.38, 20.86], [9.51, 2.12, 24.99], [1.94, 5.28, 23.43], [1.7, 8.47, 6.64], [10.17, 6.78, 6.67], [0.0, 6.78, 9.01], [1.69, 8.47, 9.02], [1.69, 8.47, 11.4], [0.0, 6.78, 11.4], [0.0, 6.78, 13.79], [1.69, 8.47, 13.79], [1.69, 8.47, 16.19], [0.0, 6.78, 16.19], [0.0, 6.78, 18.59], [1.69, 8.47, 18.59], [1.72, 8.49, 21.03], [0.02, 6.78, 21.01], [10.13, 6.34, 23.25], [1.77, 8.8, 23.56], [5.08, 1.69, 6.64], [3.39, 10.16, 6.67], [3.39, 10.17, 9.01], [5.08, 1.69, 9.02], [5.08, 1.69, 11.4], [3.39, -0.0, 11.4], [3.39, -0.0, 13.79], [5.08, 1.69, 13.79], [5.08, 1.69, 16.19], [3.39, -0.0, 16.19], [3.39, -0.0, 18.59], [5.08, 1.69, 18.59], [5.19, 1.66, 20.97], [3.39, 0.08, 21.06], [3.63, 0.01, 23.3], [4.91, 1.86, 23.76], [5.08, 5.08, 6.64], [3.39, 3.39, 6.67], [3.39, 3.39, 9.01], [5.08, 5.08, 9.02], [5.08, 5.08, 11.4], [3.39, 3.39, 11.4], [3.39, 3.39, 13.79], [5.08, 5.08, 13.79], [5.08, 5.08, 16.19], [3.39, 3.39, 16.19], [3.39, 3.39, 18.59], [5.08, 5.08, 18.59], [5.13, 5.14, 20.95], [3.37, 3.36, 20.9], [3.49, 3.61, 23.07], [5.09, 5.18, 23.26], [5.08, 8.47, 6.64], [3.39, 6.78, 6.67], [3.39, 6.78, 9.01], [5.08, 8.47, 9.02], [5.08, 8.47, 11.4], [3.39, 6.78, 11.4], [3.39, 6.78, 13.79], [5.08, 8.47, 13.79], [5.08, 8.47, 16.19], [3.39, 6.78, 16.19], [3.39, 6.78, 18.59], [5.08, 8.47, 18.59], [5.16, 8.51, 21.02], [3.38, 6.84, 21.01], [3.51, 6.92, 23.51], [5.12, 8.54, 23.36], [8.47, 1.69, 6.64], [6.78, 10.16, 6.67], [6.78, 10.17, 9.01], [8.47, 1.69, 9.02], [8.47, 1.69, 11.4], [6.78, -0.0, 11.4], [6.78, -0.0, 13.79], [8.47, 1.69, 13.79], [8.47, 1.69, 16.19], [6.78, -0.0, 16.19], [6.78, -0.0, 18.59], [8.47, 1.69, 18.59], [8.41, 1.71, 21.09], [6.8, 10.14, 20.82], [6.75, 0.21, 24.91], [8.15, 1.46, 23.36], [8.47, 5.08, 6.64], [6.78, 3.39, 6.67], [6.78, 3.39, 9.01], [8.47, 5.08, 9.02], [8.47, 5.08, 11.4], [6.78, 3.39, 11.4], [6.78, 3.39, 13.79], [8.47, 5.08, 13.79], [8.47, 5.08, 16.19], [6.78, 3.39, 16.19], [6.78, 3.39, 18.59], [8.47, 5.08, 18.59], [8.46, 4.95, 21.03], [6.72, 3.38, 21.01], [6.74, 3.46, 23.64], [8.35, 5.03, 23.35], [8.47, 8.47, 6.64], [6.78, 6.78, 6.67], [6.78, 6.78, 9.01], [8.47, 8.47, 9.02], [8.47, 8.47, 11.4], [6.78, 6.78, 11.4], [6.78, 6.78, 13.79], [8.47, 8.47, 13.79], [8.47, 8.47, 16.19], [6.78, 6.78, 16.19], [6.78, 6.78, 18.59], [8.47, 8.47, 18.59], [8.41, 8.43, 20.9], [6.8, 6.8, 20.98], [6.74, 6.76, 23.4], [8.65, 7.98, 23.7], [5.31, 6.4, 47.12], [6.34, 0.08, 45.91], [6.54, 5.29, 45.91], [9.28, 2.29, 45.57], [4.01, 7.11, 45.66], [7.47, 3.46, 45.15], [2.55, 5.77, 44.88], [5.67, 8.65, 44.95], [0.55, 0.98, 44.92], [5.1, 1.22, 44.83], [7.93, 6.26, 44.81], [9.99, 8.06, 44.68], [2.93, 8.56, 44.46], [0.11, 3.58, 44.37], [5.27, 5.92, 44.35], [7.94, 0.76, 44.81], [6.72, 7.4, 43.46], [1.41, 7.26, 43.7], [1.39, 2.16, 43.38], [6.54, 2.28, 43.49], [9.57, 9.72, 43.66], [3.67, 4.92, 43.33], [8.82, 4.86, 43.49], [4.26, 9.79, 43.47], [0.17, 5.83, 42.38], [2.82, 0.79, 42.41], [7.95, 8.88, 42.42], [5.27, 3.69, 42.46], [0.06, 1.26, 42.09], [8.02, 3.24, 42.16], [5.17, 8.33, 42.11], [2.95, 6.35, 42.05], [5.62, 0.95, 42.01], [0.59, 8.64, 42.03], [7.59, 6.06, 41.97], [2.5, 3.56, 42.09], [4.06, 2.24, 41.2], [9.19, 7.38, 41.22], [1.5, 5.14, 40.86], [6.61, 4.48, 40.87], [6.6, 9.56, 40.88], [1.49, 0.01, 40.86], [4.06, 7.35, 40.52], [9.13, 2.26, 40.53], [2.5, 8.66, 39.71], [7.58, 0.94, 39.71], [0.54, 3.58, 39.71], [5.61, 6.02, 39.71], [8.05, 8.32, 39.6], [0.07, 6.37, 39.6], [2.97, 1.26, 39.6], [5.15, 3.26, 39.6], [7.93, 3.71, 39.28], [5.29, 8.8, 39.28], [0.19, 0.81, 39.28], [2.83, 5.88, 39.28], [1.52, 2.26, 38.26], [6.6, 2.26, 38.26], [6.6, 7.34, 38.26], [1.52, 7.34, 38.26], [4.4, 4.81, 38.26], [8.81, 9.87, 38.26], [3.72, 9.87, 38.26], [9.48, 4.81, 38.26], [5.27, 0.81, 37.25], [7.91, 5.89, 37.24], [2.84, 3.71, 37.24], [0.2, 8.79, 37.24], [5.15, 6.37, 36.92], [2.96, 8.32, 36.92], [0.06, 3.25, 36.92], [8.05, 1.26, 36.92], [0.53, 6.02, 36.81], [5.62, 3.58, 36.81], [2.49, 0.94, 36.81], [7.59, 8.66, 36.81], [9.14, 7.34, 36.02], [4.06, 2.26, 36.03], [6.6, 0.05, 35.68], [1.52, 9.55, 35.68], [1.52, 4.47, 35.68], [6.6, 5.13, 35.68], [9.14, 2.26, 35.34], [4.06, 7.34, 35.33], [7.59, 3.58, 34.55], [2.49, 6.02, 34.55], [5.62, 8.66, 34.55], [0.53, 0.94, 34.55], [2.96, 3.23, 34.44], [5.15, 1.28, 34.44], [8.05, 6.35, 34.44], [0.06, 8.34, 34.44], [2.85, 8.79, 34.12], [0.2, 3.71, 34.12], [5.27, 5.89, 34.12], [7.91, 0.8, 34.12], [6.6, 7.34, 33.1], [1.52, 7.34, 33.1], [1.52, 2.26, 33.1], [6.6, 2.26, 33.1], [9.48, 9.89, 33.1], [3.72, 4.79, 33.1], [8.81, 4.79, 33.1], [4.39, 9.89, 33.1], [0.19, 5.89, 32.08], [2.83, 0.8, 32.08], [7.93, 8.79, 32.08], [5.29, 3.71, 32.08], [0.07, 1.29, 31.76], [8.05, 3.23, 31.76], [5.14, 8.34, 31.76], [2.97, 6.34, 31.76], [5.61, 0.94, 31.65], [0.54, 8.66, 31.65], [7.58, 6.02, 31.65], [2.5, 3.58, 31.64], [4.04, 2.25, 30.86], [9.16, 7.35, 30.82], [1.5, 5.1, 30.52], [6.6, 4.48, 30.51], [6.65, 9.61, 30.51], [1.51, 0.03, 30.48], [4.08, 7.32, 30.19], [9.12, 2.26, 30.15], [2.52, 8.59, 29.4], [7.57, 0.97, 29.29], [0.51, 3.57, 29.39], [5.66, 6.04, 29.22], [8.1, 8.4, 29.26], [0.07, 6.29, 29.24], [2.98, 1.25, 29.26], [5.11, 3.26, 29.27], [7.88, 3.75, 28.92], [5.31, 8.82, 29.01], [0.2, 0.85, 28.9], [2.9, 5.77, 28.98], [1.51, 2.28, 27.96], [6.57, 2.28, 27.78], [6.73, 7.5, 28.0], [1.61, 7.18, 27.92], [4.48, 4.71, 27.92], [8.82, 10.11, 27.66], [3.8, 9.83, 27.91], [9.35, 4.84, 27.86], [5.21, 0.82, 26.76], [7.94, 6.14, 26.9], [2.87, 3.76, 26.85], [0.2, 8.59, 27.23], [3.08, 8.16, 26.63], [0.13, 3.38, 26.61], [7.96, 1.54, 26.45], [0.56, 6.17, 26.1], [5.54, 3.63, 26.38], [2.47, 0.84, 26.54], [7.41, 8.82, 26.47], [9.02, 7.6, 25.83], [4.01, 2.22, 25.73], [1.55, 9.36, 25.68], [1.51, 4.38, 25.37], [2.04, 2.51, 24.34]], "relaxed_positions_A": [[1.7, 1.69, 6.64], [10.17, 10.16, 6.67], [0.0, 10.17, 9.01], [1.69, 1.69, 9.02], [1.69, 1.69, 11.4], [0.0, 0.0, 11.4], [0.0, 0.0, 13.79], [1.69, 1.69, 13.79], [1.69, 1.69, 16.19], [0.0, 0.0, 16.19], [0.0, 0.0, 18.59], [1.69, 1.69, 18.59], [1.62, 1.74, 20.91], [-0.0, 10.14, 20.99], [9.7, 9.84, 23.23], [9.8, 10.12, 25.37], [1.7, 5.08, 6.64], [10.17, 3.39, 6.67], [0.0, 3.39, 9.01], [1.69, 5.08, 9.02], [1.69, 5.08, 11.4], [0.0, 3.39, 11.4], [0.0, 3.39, 13.79], [1.69, 5.08, 13.79], [1.69, 5.08, 16.19], [0.0, 3.39, 16.19], [0.0, 3.39, 18.59], [1.69, 5.08, 18.59], [1.68, 5.08, 20.95], [0.04, 3.38, 20.86], [9.5, 2.1, 25.01], [1.93, 5.28, 23.46], [1.7, 8.47, 6.64], [10.17, 6.78, 6.67], [0.0, 6.78, 9.01], [1.69, 8.47, 9.02], [1.69, 8.47, 11.4], [0.0, 6.78, 11.4], [0.0, 6.78, 13.79], [1.69, 8.47, 13.79], [1.69, 8.47, 16.19], [0.0, 6.78, 16.19], [0.0, 6.78, 18.59], [1.69, 8.47, 18.59], [1.71, 8.49, 21.03], [0.02, 6.77, 21.01], [10.13, 6.33, 23.26], [1.77, 8.8, 23.57], [5.08, 1.69, 6.64], [3.39, 10.16, 6.67], [3.39, 10.17, 9.01], [5.08, 1.69, 9.02], [5.08, 1.69, 11.4], [3.39, 0.0, 11.4], [3.39, 0.0, 13.79], [5.08, 1.69, 13.79], [5.08, 1.69, 16.19], [3.39, 0.0, 16.19], [3.39, 0.0, 18.59], [5.08, 1.69, 18.59], [5.19, 1.66, 20.97], [3.39, 0.07, 21.06], [3.64, 0.0, 23.31], [4.9, 1.86, 23.78], [5.08, 5.08, 6.64], [3.39, 3.39, 6.67], [3.39, 3.39, 9.01], [5.08, 5.08, 9.02], [5.08, 5.08, 11.4], [3.39, 3.39, 11.4], [3.39, 3.39, 13.79], [5.08, 5.08, 13.79], [5.08, 5.08, 16.19], [3.39, 3.39, 16.19], [3.39, 3.39, 18.59], [5.08, 5.08, 18.59], [5.13, 5.14, 20.95], [3.37, 3.36, 20.91], [3.49, 3.62, 23.09], [5.08, 5.19, 23.26], [5.08, 8.47, 6.64], [3.39, 6.78, 6.67], [3.39, 6.78, 9.01], [5.08, 8.47, 9.02], [5.08, 8.47, 11.4], [3.39, 6.78, 11.4], [3.39, 6.78, 13.79], [5.08, 8.47, 13.79], [5.08, 8.47, 16.19], [3.39, 6.78, 16.19], [3.39, 6.78, 18.59], [5.08, 8.47, 18.59], [5.16, 8.51, 21.02], [3.38, 6.83, 21.02], [3.49, 6.92, 23.49], [5.12, 8.53, 23.36], [8.47, 1.69, 6.64], [6.78, 10.16, 6.67], [6.78, 10.17, 9.01], [8.47, 1.69, 9.02], [8.47, 1.69, 11.4], [6.78, 0.0, 11.4], [6.78, 0.0, 13.79], [8.47, 1.69, 13.79], [8.47, 1.69, 16.19], [6.78, 0.0, 16.19], [6.78, 0.0, 18.59], [8.47, 1.69, 18.59], [8.41, 1.7, 21.1], [6.8, 10.14, 20.82], [6.76, 0.2, 24.94], [8.14, 1.46, 23.37], [8.47, 5.08, 6.64], [6.78, 3.39, 6.67], [6.78, 3.39, 9.01], [8.47, 5.08, 9.02], [8.47, 5.08, 11.4], [6.78, 3.39, 11.4], [6.78, 3.39, 13.79], [8.47, 5.08, 13.79], [8.47, 5.08, 16.19], [6.78, 3.39, 16.19], [6.78, 3.39, 18.59], [8.47, 5.08, 18.59], [8.46, 4.95, 21.03], [6.72, 3.38, 21.01], [6.74, 3.46, 23.65], [8.33, 5.03, 23.33], [8.47, 8.47, 6.64], [6.78, 6.78, 6.67], [6.78, 6.78, 9.01], [8.47, 8.47, 9.02], [8.47, 8.47, 11.4], [6.78, 6.78, 11.4], [6.78, 6.78, 13.79], [8.47, 8.47, 13.79], [8.47, 8.47, 16.19], [6.78, 6.78, 16.19], [6.78, 6.78, 18.59], [8.47, 8.47, 18.59], [8.41, 8.43, 20.9], [6.8, 6.79, 20.98], [6.75, 6.77, 23.4], [8.67, 7.96, 23.72], [5.31, 6.4, 47.06], [6.34, 0.09, 45.84], [6.54, 5.3, 45.85], [9.28, 2.29, 45.51], [4.01, 7.11, 45.59], [7.48, 3.47, 45.09], [2.55, 5.77, 44.82], [5.67, 8.66, 44.88], [0.55, 0.98, 44.85], [5.1, 1.22, 44.77], [7.93, 6.26, 44.75], [9.99, 8.07, 44.62], [2.93, 8.57, 44.4], [0.11, 3.58, 44.31], [5.27, 5.93, 44.28], [7.94, 0.77, 44.75], [6.72, 7.41, 43.39], [1.41, 7.26, 43.64], [1.39, 2.16, 43.32], [6.54, 2.28, 43.42], [9.57, 9.73, 43.6], [3.67, 4.92, 43.27], [8.82, 4.86, 43.43], [4.26, 9.79, 43.41], [0.17, 5.83, 42.32], [2.82, 0.8, 42.35], [7.95, 8.89, 42.36], [5.27, 3.69, 42.4], [0.06, 1.26, 42.02], [8.02, 3.24, 42.1], [5.17, 8.33, 42.04], [2.95, 6.35, 41.98], [5.62, 0.96, 41.95], [0.59, 8.64, 41.97], [7.59, 6.06, 41.91], [2.5, 3.56, 42.02], [4.06, 2.24, 41.14], [9.19, 7.38, 41.16], [1.5, 5.14, 40.79], [6.61, 4.48, 40.81], [6.6, 9.57, 40.81], [1.49, 0.01, 40.8], [4.06, 7.36, 40.46], [9.13, 2.26, 40.47], [2.5, 8.66, 39.65], [7.58, 0.94, 39.65], [0.54, 3.58, 39.65], [5.61, 6.03, 39.65], [8.05, 8.32, 39.54], [0.07, 6.37, 39.54], [2.97, 1.27, 39.53], [5.15, 3.26, 39.54], [7.93, 3.71, 39.22], [5.29, 8.8, 39.22], [0.19, 0.81, 39.22], [2.83, 5.89, 39.21], [1.52, 2.26, 38.2], [6.6, 2.26, 38.2], [6.6, 7.34, 38.2], [1.52, 7.34, 38.2], [4.4, 4.81, 38.2], [8.81, 9.88, 38.2], [3.72, 9.88, 38.2], [9.48, 4.81, 38.2], [5.27, 0.81, 37.18], [7.91, 5.89, 37.18], [2.84, 3.71, 37.18], [0.2, 8.8, 37.18], [5.15, 6.37, 36.86], [2.96, 8.32, 36.86], [0.06, 3.26, 36.86], [8.05, 1.26, 36.86], [0.53, 6.03, 36.74], [5.62, 3.58, 36.75], [2.49, 0.94, 36.75], [7.59, 8.66, 36.74], [9.14, 7.34, 35.95], [4.06, 2.26, 35.96], [6.6, 0.05, 35.62], [1.52, 9.55, 35.61], [1.52, 4.47, 35.62], [6.6, 5.14, 35.62], [9.14, 2.26, 35.28], [4.06, 7.35, 35.27], [7.59, 3.58, 34.49], [2.49, 6.03, 34.49], [5.62, 8.66, 34.49], [0.53, 0.94, 34.49], [2.96, 3.24, 34.38], [5.15, 1.29, 34.38], [8.05, 6.35, 34.37], [0.07, 8.34, 34.38], [2.85, 8.8, 34.05], [0.2, 3.72, 34.05], [5.27, 5.89, 34.06], [7.91, 0.8, 34.05], [6.6, 7.35, 33.04], [1.52, 7.35, 33.04], [1.52, 2.26, 33.04], [6.6, 2.26, 33.04], [9.48, 9.9, 33.04], [3.72, 4.79, 33.04], [8.81, 4.79, 33.04], [4.39, 9.9, 33.04], [0.19, 5.89, 32.02], [2.83, 0.8, 32.02], [7.93, 8.8, 32.02], [5.29, 3.71, 32.02], [0.07, 1.29, 31.69], [8.05, 3.23, 31.69], [5.14, 8.34, 31.7], [2.97, 6.35, 31.7], [5.61, 0.94, 31.58], [0.54, 8.66, 31.59], [7.58, 6.03, 31.59], [2.5, 3.58, 31.58], [4.05, 2.25, 30.82], [9.17, 7.36, 30.78], [1.5, 5.11, 30.47], [6.61, 4.47, 30.46], [6.64, 9.6, 30.47], [1.51, 0.04, 30.44], [4.08, 7.32, 30.13], [9.12, 2.26, 30.09], [2.53, 8.61, 29.37], [7.57, 0.97, 29.26], [0.5, 3.58, 29.36], [5.64, 6.03, 29.19], [8.09, 8.41, 29.24], [0.08, 6.3, 29.22], [2.97, 1.26, 29.24], [5.12, 3.26, 29.24], [7.89, 3.74, 28.89], [5.31, 8.8, 28.97], [0.19, 0.86, 28.87], [2.9, 5.79, 28.94], [1.51, 2.28, 27.96], [6.57, 2.28, 27.77], [6.74, 7.5, 27.99], [1.61, 7.21, 27.92], [4.46, 4.69, 27.92], [8.82, 10.09, 27.66], [3.78, 9.83, 27.91], [9.38, 4.85, 27.85], [5.2, 0.84, 26.79], [7.97, 6.14, 26.92], [2.86, 3.72, 26.89], [0.19, 8.59, 27.23], [3.05, 8.19, 26.63], [0.13, 3.39, 26.61], [7.96, 1.53, 26.47], [0.57, 6.15, 26.15], [5.52, 3.62, 26.39], [2.46, 0.83, 26.56], [7.43, 8.81, 26.48], [9.04, 7.59, 25.85], [4.0, 2.21, 25.74], [1.54, 9.38, 25.68], [1.53, 4.37, 25.41], [2.06, 2.52, 24.39]], "largest_force_eV_per_A": 0.034}, "notes_on_the_results": {"known_limit": "Where our DFT code holds a lanthanide's 4f shell in the core, it uses pslibrary's PAW files with an added f projector. That projector was set by agreement with VASP, so a repeat in VASP isn't wholly independent. Our DFT code often warns that a k-mesh, which is shifted off Γ, lacks the crystal's symmetry. For 107 bulk crystals with that warning, the HSE06 gaps were within 0.1 eV of VASP's. Its effect on the slabs is untested. ", "warnings": ["Alone, the slab of Lu₂O₃ has states deep in its gap, as a face that isn't fully reconstructed does. Its bare levels, the dipole and the work may therefore be far from a real surface's, and so may the line-up where the crystals hardly bond.", "The joined cell has rearranged, moving an atom of O in CaO by 3.4 Å, and another search could end elsewhere.", "The crystals have begun to react or mix, and the values include that. These atoms have lost at least half of their shortest bonds to their own crystal, and are bonded to the other: 1 Ca of CaO (from O to O)."]}, "run_times": ["structure search with the learned potential PET-MAD and D3 (304 atoms): 920 s on 16 vCPUs (AMD EPYC).", "r²SCAN+rVV10 potentials and edges of a bulk crystal in our DFT code (2 atoms): 4 s on 16 vCPUs (AMD EPYC).", "HSE06 band edges of a bulk crystal in our DFT code (2 atoms): 9 s on 16 vCPUs (AMD EPYC).", "r²SCAN+rVV10 potentials and edges of a bulk crystal in our DFT code (40 atoms): 13 s on 16 vCPUs (AMD EPYC).", "HSE06 band edges of a bulk crystal in our DFT code (40 atoms): 102 s on 60 vCPUs (AMD EPYC).", "r²SCAN+rVV10 relaxation of a slab in our DFT code, 5 runs (160 to 304 atoms): 1,061 to 6,529 s each on 16 vCPUs (AMD EPYC).", "r²SCAN+rVV10 single point of a slab in our DFT code, 4 runs (160 to 304 atoms): 199 to 1,909 s each on 16 vCPUs (AMD EPYC).", "r²SCAN+rVV10 relaxation of a slab in our DFT code (144 atoms): 61 s on 16 vCPUs (AMD EPYC).", "r²SCAN+rVV10 single point of a slab in our DFT code (144 atoms): 39 s on 16 vCPUs (Intel Xeon)."]}